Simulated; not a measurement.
{"series": "Ordered monolayers: R = octadecyl; bare Cu(111); 3.64 molecules per nm²", "what_changes": "the head", "about": "These values are gathered from the members' own records, and the series may have further members that aren't given here. A pair of members is compared in the methods that have both. The methods disagree on it if two put it in opposite orders, each by more than any stated margin, and it's otherwise too close to tell if one is within that margin. Signs are counted likewise. A percentage is null where the mean size is within the margin. Agreement between methods doesn't show that they're right.", "quantities": [{"quantity": "the energy of the equation, per molecule, in eV", "methods_and_checks": ["Plane-wave PAW DFT in VASP 6.6.1, at 0 K with no vibrations. rev-vdW-DF2 relaxed the structures, and r²SCAN+rVV10, optB88-vdW and BEEF-vdW are single points on those. These calculations missed our marks against measured monolayers, as their changes of work function are off by 69 to 87%, mostly too negative, and their energies are unchecked. A second, harder search of 55 random layers found a packing over 0.1 eV lower for 3 of them, by up to 0.3 eV (16%). It moved their changes of work function, which depend strongly on the packing, by about 0.14 eV (12%) on average, and by up to 1.6 eV."], "members": [{"member": "R–COOH → RCOO* + ½ H₂", "rev-vdW-DF2": -2.01, "r²SCAN+rVV10": -2.29, "optB88-vdW": -2.73, "BEEF-vdW": -1.44}, {"member": "R–C≡CH → RCC* + ½ H₂", "rev-vdW-DF2": -2.18, "r²SCAN+rVV10": -2.48, "optB88-vdW": -2.74, "BEEF-vdW": -1.46}, {"member": "R–NH₂ → RNH₂*", "rev-vdW-DF2": -2.05, "r²SCAN+rVV10": -2.28, "optB88-vdW": -2.69, "BEEF-vdW": -1.23}, {"member": "R–OH → RO* + ½ H₂", "rev-vdW-DF2": -1.68, "r²SCAN+rVV10": -1.88, "optB88-vdW": -2.3, "BEEF-vdW": -1.28}, {"member": "R–PO(OH)₂ → RPO₃* + H₂", "rev-vdW-DF2": -1.67, "r²SCAN+rVV10": -2.03, "optB88-vdW": -2.41, "BEEF-vdW": -0.96}, {"member": "R–PO(OH)₂ → RPO₃H* + ½ H₂", "rev-vdW-DF2": -2.74, "r²SCAN+rVV10": -3.09, "optB88-vdW": -3.49, "BEEF-vdW": -1.87}, {"member": "R–SH → RS* + ½ H₂", "rev-vdW-DF2": -2.58, "r²SCAN+rVV10": -2.89, "optB88-vdW": -3.18, "BEEF-vdW": -1.71}, {"member": "R–SO₃H → RSO₃* + ½ H₂", "rev-vdW-DF2": -2.33, "r²SCAN+rVV10": -2.69, "optB88-vdW": -3.1, "BEEF-vdW": -1.59}], "agreement": {"margin": 0.1, "all methods": {"on_each_member's_sign": {"agree": 8, "disagree": 0}, "on_each_pair's_order": {"agree": 22, "disagree": 1, "too_close_to_tell": 5}}, "r²SCAN+rVV10 against rev-vdW-DF2": {"on_each_member's_sign": {"agree": 8, "disagree": 0}, "on_each_pair's_order": {"agree": 26, "disagree": 0, "too_close_to_tell": 2}, "mean_difference": -0.299, "mean_absolute_difference_as_percent_of_the_mean_size": 13.9, "mean_absolute_difference_in_changes_between_members_as_percent_of_their_mean_size": 15.2}, "optB88-vdW against rev-vdW-DF2": {"on_each_member's_sign": {"agree": 8, "disagree": 0}, "on_each_pair's_order": {"agree": 23, "disagree": 0, "too_close_to_tell": 5}, "mean_difference": -0.675, "mean_absolute_difference_as_percent_of_the_mean_size": 31.3, "mean_absolute_difference_in_changes_between_members_as_percent_of_their_mean_size": 20.3}, "BEEF-vdW against rev-vdW-DF2": {"on_each_member's_sign": {"agree": 8, "disagree": 0}, "on_each_pair's_order": {"agree": 24, "disagree": 0, "too_close_to_tell": 4}, "mean_difference": 0.713, "mean_absolute_difference_as_percent_of_the_mean_size": 33.1, "mean_absolute_difference_in_changes_between_members_as_percent_of_their_mean_size": 39.3}}}, {"quantity": "the change of work function, in eV", "methods_and_checks": ["Plane-wave PAW DFT in VASP 6.6.1, at 0 K with no vibrations. rev-vdW-DF2 relaxed the structures, and r²SCAN+rVV10, optB88-vdW and BEEF-vdW are single points on those. These calculations missed our marks against measured monolayers, as their changes of work function are off by 69 to 87%, mostly too negative, and their energies are unchecked. A second, harder search of 55 random layers found a packing over 0.1 eV lower for 3 of them, by up to 0.3 eV (16%). It moved their changes of work function, which depend strongly on the packing, by about 0.14 eV (12%) on average, and by up to 1.6 eV."], "members": [{"member": "R–COOH → RCOO* + ½ H₂", "rev-vdW-DF2": -0.91, "r²SCAN+rVV10": -0.96, "optB88-vdW": -0.81, "BEEF-vdW": -0.75}, {"member": "R–C≡CH → RCC* + ½ H₂", "rev-vdW-DF2": -1.78, "r²SCAN+rVV10": -1.85, "optB88-vdW": -1.69, "BEEF-vdW": -1.65}, {"member": "R–NH₂ → RNH₂*", "rev-vdW-DF2": -2.4, "r²SCAN+rVV10": -2.49, "optB88-vdW": -2.33, "BEEF-vdW": -2.36}, {"member": "R–OH → RO* + ½ H₂", "rev-vdW-DF2": -1.51, "r²SCAN+rVV10": -1.55, "optB88-vdW": -1.5, "BEEF-vdW": -1.38}, {"member": "R–PO(OH)₂ → RPO₃* + H₂", "rev-vdW-DF2": -0.79, "r²SCAN+rVV10": -0.79, "optB88-vdW": -0.75, "BEEF-vdW": -0.59}, {"member": "R–PO(OH)₂ → RPO₃H* + ½ H₂", "rev-vdW-DF2": -0.94, "r²SCAN+rVV10": -0.99, "optB88-vdW": -0.95, "BEEF-vdW": -0.8}, {"member": "R–SH → RS* + ½ H₂", "rev-vdW-DF2": -1.01, "r²SCAN+rVV10": -1.05, "optB88-vdW": -0.97, "BEEF-vdW": -0.87}, {"member": "R–SO₃H → RSO₃* + ½ H₂", "rev-vdW-DF2": 0.02, "r²SCAN+rVV10": 0.0, "optB88-vdW": 0.08, "BEEF-vdW": 0.18}], "agreement": {"margin": 0.3, "all methods": {"on_each_member's_sign": {"agree": 7, "disagree": 0, "too_close_to_tell": 1}, "on_each_pair's_order": {"agree": 21, "disagree": 0, "too_close_to_tell": 7}}, "r²SCAN+rVV10 against rev-vdW-DF2": {"on_each_member's_sign": {"agree": 7, "disagree": 0, "too_close_to_tell": 1}, "on_each_pair's_order": {"agree": 21, "disagree": 0, "too_close_to_tell": 7}, "mean_difference": -0.045, "mean_absolute_difference_as_percent_of_the_mean_size": 3.8, "mean_absolute_difference_in_changes_between_members_as_percent_of_their_mean_size": 3.9}, "optB88-vdW against rev-vdW-DF2": {"on_each_member's_sign": {"agree": 7, "disagree": 0, "too_close_to_tell": 1}, "on_each_pair's_order": {"agree": 21, "disagree": 0, "too_close_to_tell": 7}, "mean_difference": 0.05, "mean_absolute_difference_as_percent_of_the_mean_size": 4.5, "mean_absolute_difference_in_changes_between_members_as_percent_of_their_mean_size": 5.4}, "BEEF-vdW against rev-vdW-DF2": {"on_each_member's_sign": {"agree": 7, "disagree": 0, "too_close_to_tell": 1}, "on_each_pair's_order": {"agree": 21, "disagree": 0, "too_close_to_tell": 7}, "mean_difference": 0.138, "mean_absolute_difference_as_percent_of_the_mean_size": 11.8, "mean_absolute_difference_in_changes_between_members_as_percent_of_their_mean_size": 5.7}}}]}